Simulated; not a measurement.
{"material": "amorphous SiO₂ on Si(001), slab 1 of 3", "what": "A dielectric film's permittivity, and the inverse capacitance of its ideal interface, calculated in r²SCAN+rVV10", "check_against_measurements": "Neither the interface capacitance nor the permittivity was checked against measurements on such a channel. On six capacitors the same method's interface capacitance failed its check, doing worse than guessing. So it is only this model interface's, and shouldn't be taken for a real device's.", "starting_cell": "A slab has 20 Å of the channel, at r²SCAN's lattice from VASP, under 15 Å of the insulator, in a cell of 59 Å² with vacuum on both sides. Hydrogen closes the channel's back, and one of its deep planes is held. The film is one small network of tetrahedra, which stands in for the glass but repeats with the cell. Its own bonds all join a cation to an anion, hydrogen closes its top, and the interface is abrupt, with no interlayer. By our own rule, the channel's 8 cut bonds go to the film's anions. 16 networks were annealed by switching bonds under a model of springs. The learned potential PET-MAD relaxed 12 of low energy, of which 12 kept their bonds. r²SCAN in our DFT code (PAW, 500 eV) relaxed the lowest 3 of those to 0.04 eV/Å. The runs that made it aren't among those below.", "relaxation": "r²SCAN+rVV10 in our DFT code relaxed that cell again, to 0.01 eV/Å, on r²SCAN's lattice, at which it leaves the channel in slight tension (about 0.6% in Ge), with no spin and with only its lowest 3 Å held. No atom moved more than 0.36 Å. It wasn't searched for unstable modes.", "warnings": ["The channel is only about 2 to 3 nm thick, so it is a quantum well and not a wafer's inversion layer. The inverse capacitance includes the carriers' depth in it, and so depends on its thickness, on their sign and density, and on whether the interface holds them. In many such cells they spread through the whole well.", "The k-mesh is too coarse to resolve the subbands away from Γ, or any other valleys, and there is no spin–orbit coupling. Neither effect was tested.", "So small a cell of a glass gives only rough values."], "definitions": "The permittivity is along the film's normal. For a film of thickness t, 1/C per area is t/(ε ε₀) plus this one interface's inverse capacitance, and a capacitor's other interface adds its own. t counts from an arbitrary plane between the two sides, at the height 27.97 Å in the structure below, and each Å by which that plane is moved into the film adds 11.29/ε m²/F. A negative value only means that the film acts thinner than t. The added oxide thickness is the same quantity in Å of SiO₂. The channel's quantum capacitance is left out, and is a further term in series, which can be far larger.", "with_relaxed_ions": {"method": "r²SCAN+rVV10, on 4×4 k-points with 0.026 eV of Fermi–Dirac smearing. A charged sheet over the film draws in 3×10¹² electrons per cm², and the values come from a straight line through the potential's change in the film. The ions relax in its field, at 0 K, with the film free along its normal and in shear but clamped in its plane. Constant forces cancel those that the first relaxation left.", "program": "Our DFT code (PAW, 500 eV)", "known_error": "The inverse capacitance depends on the model by several m²/F. Two of CaF₂ on Si(111), with 20 and 30 Å of Si, differ by 3.2. Four of SiO₂ on Si(001), with different bonding, were nearly 5 apart in a trial, which missed our bar of 2.9. The permittivity's error is unknown here. In thicker, unstrained crystalline films on metals it was a median of 4% from measurements, but four of five above 30 were 18 to 110% too high.", "warnings": ["Some of these results are doubtful; see the notes after them."], "why_null": "The film is too thin or uneven for one permittivity, which varies by 4% in its middle. The inverse capacitance's own estimated error is 1.0 m²/F.", "errors_from_the_lines_bend_and_any_leak_alone": {"permittivity": 0.2, "inverse_capacitance_m2_per_F": 1.0}, "static_permittivity": null, "inverse_interface_capacitance_m2_per_F": null, "added_oxide_thickness_A": null, "notes_on_the_results": {"warnings": ["The gate stack's results may be inaccurate because the permittivity varies by 4.3% near the middle of the film. Use a thicker film of one material."]}}, "with_frozen_ions": {"method": "r²SCAN+rVV10, on 4×4 k-points with 0.026 eV of Fermi–Dirac smearing. A charged sheet over the film draws in 3×10¹² electrons per cm², and the values come from a straight line through the potential's change in the film. The ions are frozen.", "program": "Our DFT code (PAW, 500 eV)", "known_error": "The inverse capacitance depends on the model by several m²/F. Two of CaF₂ on Si(111), with 20 and 30 Å of Si, differ by 3.2. Four of SiO₂ on Si(001), with different bonding, were nearly 5 apart in a trial, which missed our bar of 2.9. The permittivity's error is unknown here. In thicker, unstrained crystalline films on metals it was 5% too high on average.", "warnings": ["Some of these results are doubtful; see the notes after them."], "errors_from_the_lines_bend_and_any_leak_alone": {"permittivity": 0.04, "inverse_capacitance_m2_per_F": 0.7}, "electronic_permittivity": 2.17, "inverse_interface_capacitance_m2_per_F": 5.8, "added_oxide_thickness_A": 2.0, "notes_on_the_results": {"warnings": ["The gate stack's results may be inaccurate because the permittivity varies by 1.7% near the middle of the film. Use a thicker film of one material."]}}, "structure": {"about": "As relaxed above.", "cell_in_the_plane_A": [[7.693, 0.0], [0.0, 7.693]], "symbols": "Si Si Si Si Si Si Si Si Si Si Si Si Si Si Si Si Si Si Si Si Si Si Si Si Si Si Si Si Si Si Si Si Si Si Si Si Si Si Si Si Si Si Si Si Si Si Si Si Si Si Si Si Si Si Si Si Si Si Si Si Si Si Si Si H H H H H H H H Si Si Si Si Si Si Si Si Si Si Si Si Si Si Si Si Si Si Si O O O O O O O O O O O O O O O O O O O O O O O O O O O O O O O O O O O O O O O O H H H H", "positions_A": "0.39 3.81 27.70; 7.31 0.04 27.68; 4.17 0.09 27.69; 3.53 3.78 27.75; 7.70 5.77 26.44; 7.71 1.93 26.35; 3.85 5.77 26.51; 3.86 1.95 26.32; 1.94 5.81 25.09; 1.93 1.88 24.99; 5.76 5.73 25.09; 5.79 1.99 24.99; 1.93 3.87 23.72; 1.94 7.67 23.65; 5.78 7.68 23.73; 5.77 3.89 23.64; 0.02 3.87 22.33; 7.69 7.68 22.34; 3.88 7.68 22.33; 3.83 3.86 22.32; 7.70 5.78 20.96; 7.70 1.93 20.99; 3.85 5.78 20.96; 3.85 1.93 20.98; 1.93 5.78 19.60; 1.93 1.92 19.63; 5.78 5.77 19.60; 5.78 1.93 19.63; 1.93 3.85 18.26; 1.93 7.70 18.25; 5.77 7.70 18.26; 5.78 3.84 18.25; 7.70 3.85 16.90; 7.69 7.70 16.90; 3.85 7.70 16.90; 3.85 3.85 16.90; 7.70 5.77 15.54; 7.70 1.93 15.54; 3.85 5.77 15.55; 3.85 1.93 15.54; 1.93 5.77 14.19; 1.93 1.92 14.18; 5.77 5.77 14.19; 5.77 1.93 14.18; 1.92 3.85 12.83; 1.93 7.69 12.83; 5.77 7.69 12.83; 5.77 3.85 12.83; 7.69 3.85 11.47; 7.69 7.69 11.47; 3.85 7.69 11.47; 3.85 3.85 11.47; 7.69 5.77 10.11; 7.69 1.92 10.11; 3.85 5.77 10.11; 3.85 1.92 10.11; 1.92 5.77 8.75; 1.92 1.92 8.76; 5.77 5.77 8.75; 5.77 1.92 8.76; 1.92 3.85 7.41; 1.92 0.00 7.41; 5.77 0.00 7.41; 5.77 3.85 7.41; 0.80 3.85 6.50; 3.05 3.85 6.50; 0.80 0.00 6.50; 3.05 0.00 6.50; 4.64 0.00 6.50; 6.90 0.00 6.50; 4.64 3.85 6.50; 6.90 3.85 6.50; 2.23 2.36 32.04; 7.06 5.22 41.09; 7.66 5.62 33.80; 3.50 3.88 43.08; 5.30 6.21 31.81; 2.05 3.89 37.21; 5.26 1.54 32.00; 0.77 2.88 34.64; 1.87 0.10 29.89; 6.39 6.53 36.24; 1.18 1.57 39.17; 4.56 6.62 42.24; 5.83 3.78 29.94; 5.06 3.77 36.79; 2.32 5.46 31.88; 0.63 6.41 38.50; 3.66 1.61 40.95; 6.10 2.72 39.46; 5.98 1.51 35.06; 6.92 6.73 37.75; 1.44 5.31 37.65; 6.37 6.13 33.00; 5.79 5.26 30.59; 1.95 3.77 28.22; 7.52 4.02 33.97; 7.52 1.86 35.46; 1.47 0.09 38.60; 3.20 0.32 28.99; 2.00 6.34 30.57; 3.94 2.58 42.20; 6.10 3.29 37.94; 5.48 5.20 36.16; 2.00 3.90 31.56; 4.72 1.94 39.77; 3.86 5.68 32.33; 5.00 2.68 35.60; 5.21 0.06 31.34; 1.52 2.09 33.45; 5.74 0.09 28.19; 1.41 2.68 38.04; 1.81 3.61 35.63; 5.97 1.42 33.45; 3.80 2.13 32.26; 1.70 1.30 30.95; 0.35 5.84 39.98; 3.66 5.26 42.23; 5.54 0.12 35.76; 6.24 3.96 40.48; 0.53 0.09 29.02; 4.45 3.59 29.10; 6.01 2.60 31.04; 7.13 3.73 29.01; 2.16 1.87 40.42; 3.79 0.07 41.39; 3.63 3.94 37.49; 6.00 6.34 41.56; 1.36 5.97 33.08; 7.33 1.70 39.65; 7.65 6.35 35.24; 4.76 7.08 43.62; 4.41 3.93 44.25; 0.18 4.77 42.23; 2.09 3.74 43.48"}, "run_times": ["r²SCAN+rVV10 relaxation of the stack in our DFT code (135 atoms): 267 s on 16 vCPUs (AMD EPYC).", "r²SCAN+rVV10 gating of the stack with frozen ions in our DFT code (135 atoms): 400 s on 16 vCPUs (AMD EPYC).", "r²SCAN+rVV10 gating of the stack with relaxed ions in our DFT code (135 atoms): 1,164 s on 32 vCPUs (AMD EPYC)."]}